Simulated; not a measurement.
{"formula": "Y3Ga5SnO14", "space_group": "P321", "property": "Raman spectrum", "method": {"name": "harmonic modes at Γ, from force constants, Born charges and Raman tensors by perturbation theory in r²SCAN, with Placzek's formula for a powder's areas at 532 nm and 300 K, off resonance", "program": "The DFT code, with our own scripts for the modes, their symmetries and their areas", "known_error": "In our tests on 40 insulators, half of 110 measured Raman lines were met within 1.4%, and nine in ten within 7%; none of those crystals had an imaginary mode at Γ."}, "notes": ["Strongest means of largest area. Widths aren't calculated, and a narrow line may stand taller.", "Only a few kinds of bond are examined in naming a mode's motion, so it may also stretch others.", "Polar modes are given at their transverse frequencies, with only the Raman area that is scattered within about 15 cm⁻¹ of those. Their longitudinal and oblique waves scatter at other frequencies, and are left out of the lines, the total and the shares.", "Stability away from Γ wasn't calculated.", "The values leave out spin–orbit coupling.", "The remaining notes are on the crystal's structure and ground state.", "The gap in r²SCAN is typically 20 to 30% too narrow, by our tests."], "caution": "Some of these results are doubtful; see the notes after them.", "values": {"lines_allowed_by_symmetry": 32, "strongest_line_cm-1": null, "strongest_line_percent_of_area": null, "strongest_line_efficiency_1e-9_per_cm_per_sr": null, "total_efficiency_1e-9_per_cm_per_sr": null, "lines": [{"frequency_cm-1": 67, "symmetry": "E", "area_percent_of_strongest": null, "kinetic_energy_and_motion": "Y 76%, O 16%"}, {"frequency_cm-1": 85, "symmetry": "E", "area_percent_of_strongest": null, "kinetic_energy_and_motion": "Ga 62%, O 20%"}, {"frequency_cm-1": 116, "symmetry": "E", "area_percent_of_strongest": null, "kinetic_energy_and_motion": "O 39%, Ga 31%, Y 22%"}, {"frequency_cm-1": 128, "symmetry": "E", "area_percent_of_strongest": null, "kinetic_energy_and_motion": "Ga 37%, Y 35%, O 27%"}, {"frequency_cm-1": 152, "symmetry": "A1", "area_percent_of_strongest": null, "kinetic_energy_and_motion": "Y 64%, Ga 26%"}, {"frequency_cm-1": 165, "symmetry": "E", "area_percent_of_strongest": null, "kinetic_energy_and_motion": "O 41%, Ga 27%, Y 18%"}, {"frequency_cm-1": 178, "symmetry": "A1", "area_percent_of_strongest": null, "kinetic_energy_and_motion": "Ga 68%, O 30%"}, {"frequency_cm-1": 197, "symmetry": "E", "area_percent_of_strongest": null, "kinetic_energy_and_motion": "O 50%, Y 23%, Ga 21%"}, {"frequency_cm-1": 215, "symmetry": "E", "area_percent_of_strongest": null, "kinetic_energy_and_motion": "Y 38%, Ga 26%, O 24%"}, {"frequency_cm-1": 227, "symmetry": "A1", "area_percent_of_strongest": null, "kinetic_energy_and_motion": "Ga 39%, O 37%, Y 24%"}, {"frequency_cm-1": 236, "symmetry": "E", "area_percent_of_strongest": null, "kinetic_energy_and_motion": "O 58%, Ga 22%, Y 17%"}, {"frequency_cm-1": 244, "symmetry": "E", "area_percent_of_strongest": null, "kinetic_energy_and_motion": "Ga 53%, O 40%"}, {"frequency_cm-1": 271, "symmetry": "E", "area_percent_of_strongest": null, "kinetic_energy_and_motion": "Ga 57%, O 28%"}, {"frequency_cm-1": 277, "symmetry": "A1", "area_percent_of_strongest": null, "kinetic_energy_and_motion": "O 81%"}, {"frequency_cm-1": 296, "symmetry": "E", "area_percent_of_strongest": null, "kinetic_energy_and_motion": "O 66%, Ga 27%"}, {"frequency_cm-1": 322, "symmetry": "E", "area_percent_of_strongest": null, "kinetic_energy_and_motion": "O 72%, Ga 18%"}, {"frequency_cm-1": 336, "symmetry": "E", "area_percent_of_strongest": null, "kinetic_energy_and_motion": "O 87%"}, {"frequency_cm-1": 356, "symmetry": "E", "area_percent_of_strongest": null, "kinetic_energy_and_motion": "O 83%"}, {"frequency_cm-1": 363, "symmetry": "A1", "area_percent_of_strongest": null, "kinetic_energy_and_motion": "O 76%, Ga 21%"}, {"frequency_cm-1": 445, "symmetry": "E", "area_percent_of_strongest": null, "kinetic_energy_and_motion": "O 97%"}, {"frequency_cm-1": 502, "symmetry": "E", "area_percent_of_strongest": null, "kinetic_energy_and_motion": "O 83%"}, {"frequency_cm-1": 540, "symmetry": "E", "area_percent_of_strongest": null, "kinetic_energy_and_motion": "O 88%; stretches Ga–O"}, {"frequency_cm-1": 555, "symmetry": "A1", "area_percent_of_strongest": null, "kinetic_energy_and_motion": "O 84%, Ga 16%; stretches Ga–O"}, {"frequency_cm-1": 580, "symmetry": "E", "area_percent_of_strongest": null, "kinetic_energy_and_motion": "O 89%; stretches Ga–O"}, {"frequency_cm-1": 592, "symmetry": "A1", "area_percent_of_strongest": null, "kinetic_energy_and_motion": "O 97%"}, {"frequency_cm-1": 597, "symmetry": "E", "area_percent_of_strongest": null, "kinetic_energy_and_motion": "O 92%; stretches Ga–O"}, {"frequency_cm-1": 639, "symmetry": "E", "area_percent_of_strongest": null, "kinetic_energy_and_motion": "O 92%; stretches Ga–O"}, {"frequency_cm-1": 664, "symmetry": "A1", "area_percent_of_strongest": null, "kinetic_energy_and_motion": "O 93%; stretches Ga–O"}, {"frequency_cm-1": 691, "symmetry": "A1", "area_percent_of_strongest": null, "kinetic_energy_and_motion": "O 98%; stretches Ga–O"}, {"frequency_cm-1": 700, "symmetry": "E", "area_percent_of_strongest": null, "kinetic_energy_and_motion": "O 90%; stretches Ga–O"}, {"frequency_cm-1": 716, "symmetry": "E", "area_percent_of_strongest": null, "kinetic_energy_and_motion": "O 95%; stretches Ga–O"}, {"frequency_cm-1": 755, "symmetry": "A1", "area_percent_of_strongest": null, "kinetic_energy_and_motion": "O 94%; stretches Ga–O"}], "optical_modes_by_where_symmetry_allows_them": {"Raman": "10A1", "infrared": "12A2", "Raman and infrared": "22E"}, "mean_electronic_permittivity": 3.73}, "structure": {"cell": {"a": 7.997, "c": 5.099}, "sites": [["Y", "3e", 0.4266, 0, 0], ["Ga", "2d", "1/3", "2/3", 0.4647], ["Ga", "3f", 0.7554, 0, 0.5], ["Sn", "1a", 0, 0, 0], ["O", "2d", "1/3", "2/3", 0.8188], ["O", "6g", 0.0721, 0.2303, 0.7535], ["O", "6g", 0.1334, 0.6714, 0.2889]], "relaxed_in": "r²SCAN", "starting_structure": "a guess, made by putting other elements into another crystal's structure, and relaxing or resizing it with learned potentials"}, "ground_state": {"method": "r²SCAN", "program": "dft", "energy_above_hull_meV_per_atom": 64, "magnetic_order": "none"}, "notes_on_the_results": {"notes": ["By the unsettled areas, the line of largest area, at 592 cm⁻¹ and of symmetry A1, has an efficiency of 51.4 × 10⁻⁹ per cm and steradian, and 18% of the area of all the transverse lines. Together, they have 291 × 10⁻⁹ per cm and steradian.", "No strongest line or area counts as a value, since the structure is unstable as calculated.", "In the vibration at 592 cm⁻¹, with the largest move of an atom taken as 0.1 Å, the first-order changes of length include −0.02 to +0.03 Å for Ga–O (1.81 to 1.86 Å long, and changing most at 1.85), +0.08 Å for Sn–O (2.06 Å long) and −0.08 to +0.01 Å for Y–O (2.25 to 2.56 Å long, and changing most at 2.30).", "For the three strongest lines by the unsettled areas, the sites with at least 15% of the kinetic energy are: O2 (90%) in the A1 line at 592 cm⁻¹; O1 (75%) in the A1 line at 664 cm⁻¹; Ga2 (42%) and Ga1 (20%) in the E line at 85 cm⁻¹. An element's sites are numbered in the structure's order.", "An imaginary frequency means that in r²SCAN the crystal would distort along that vibration. Moving the atoms along the vibration at 60i cm⁻¹ would lower the space group to P3.", "An imaginary mode, A2 at 60i cm⁻¹, isn't Raman-active, and so isn't among the lines."]}, "run_times": {"this_property": ["r²SCAN DFPT Γ-point phonons, permittivity and Born charges with their ground state (23 atoms, 36 k-points, further k-points of its own for the field's response): 65 s on 16 vCPUs (Intel Xeon).", "r²SCAN DFPT Raman tensors and χ⁽²⁾ with their ground state (23 atoms, 12 k-points, 45-point k-mesh for the density and further k-points of its own for the field's response): 3.3 min on 16 vCPUs (Intel Xeon).", "Together these used 70 vCPU-minutes."]}}